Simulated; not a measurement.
{"material": "F-43m AlAs(110) on C2/c Ta₂O₅(100)", "family": "junctions of semiconductors and insulators", "design": {"substrate": "Ta2O5", "film": "AlAs", "fit": 1}, "method": "One abrupt interface between two stoichiometric slabs in vacuum, at 0 K, with the film strained to the substrate. Indices are on the axes of each space group's standard setting. Each crystal was relaxed beforehand in r²SCAN+rVV10 in VASP. The learned potential PET-MAD ranked its faces and endings, and with D3 chose the arrangement, and but for magnetic metals and some other magnets set the film's thinning and inner displacements and each slab's far face, which DFT holds as they are. r²SCAN+rVV10 in our DFT code (PAW, 480 eV, dipole correction) relaxed up to 6 Å on each side of the interface, and the same atoms of each slab alone, for up to three pairs of endings. The values are those of the pair with the highest work of separation less the cost of its two cuts, which is the potential's less what the bare slabs gain in DFT. Band edges are those of the unstrained bulk crystals in HSE06, plus any spin–orbit shift from r²SCAN in VASP, lined up by the atoms' potentials in each slab's middle, and followed to the interface along any field there.", "check_against_measurements": {"summary": "The valence offsets were compared with published measurements on 103 pairs, whatever face was measured, and the conduction offsets on 40, many of them derived from measured gaps. They were 0.91 and 0.93 eV off (root mean square). Half of the valence offsets were within 0.38 eV, but 19 missed by over 1 eV, and the worst by 3.9 eV. Sorted afterwards, those with a face that is said to be made neutral by a partly filled plane, or with a warning of a field, did no better than predicting no change, and those with a gap of over 6 eV were about 1.2 eV off. The work and the dipole are unchecked. About a fifth of the library was added after this comparison: most of its magnets, ordered alloys and semimetals, every crystal of over 24 atoms, and those with Pr, Nd or a noble gas.", "properties": {"valence offset": {"bar": "missed, with a mean error in a change of 0.92 eV, against a bar of 0.35 and 1.76 for predicting no change", "least_change_taken_as_resolved": "0.95 eV"}, "conduction offset": {"bar": "missed, with a mean error in a change of 0.70 eV, against a bar of 0.35 and 1.42 for predicting no change", "least_change_taken_as_resolved": "0.95 eV"}}}, "known_limit": "Our DFT code often warns that a k-mesh, which is shifted off Γ, lacks the crystal's symmetry. For 107 bulk crystals with that warning, the HSE06 gaps were within 0.1 eV of VASP's. Its effect on the slabs is untested.", "warnings": ["This is the B form of Ta₂O₅, which is made under pressure, and not the form of usual films.", "Nothing tests how far the two crystals would react in time, or whether this interface could be grown. Other faces, endings or oxygen contents can give very different values."], "caution": "Some of these results are doubtful; see the notes after them.", "substrate": {"formula": "Ta2O5", "space_group": "C2/c", "lattice_lengths_A": [12.798, 4.838, 5.511], "face": "(100)", "cells_in_the_ending": 1, "outer_planes_before_relaxing": "O₂, Ta₂ at 0.8 Å, O₂ at 1.2 Å, O₂ at 2.5 Å", "on_the_relaxed_bare_face": "each element's outermost atom lies at a depth of 0.0 Å for O and 0.9 Å for Ta", "hse06_gap_eV": 4.69, "r2scan_rvv10_gap_without_spin_orbit_coupling_eV": 3.68, "spin_orbit_coupling_included": true, "bare_ionisation_energy_eV": 8.82, "bare_electron_affinity_eV": 4.14}, "film": {"formula": "AlAs", "space_group": "F-43m", "lattice_lengths_A": [5.667, 5.667, 5.667], "face": "(110)", "cells_in_the_ending": 1, "outer_planes_before_relaxing": "AlAs, AlAs at 2.0 Å", "on_the_relaxed_bare_face": "each element's outermost atom lies at a depth of 0.0 Å for As and 0.7 Å for Al", "note": "The lattice lengths are the unstrained crystal's, and the bare levels the strained film's.", "hse06_gap_eV": 1.98, "r2scan_rvv10_gap_without_spin_orbit_coupling_eV": 1.76, "spin_orbit_coupling_included": true, "bare_ionisation_energy_eV": 5.61, "bare_electron_affinity_eV": 3.63}, "fit": "5 cells of AlAs(110) on 4 of Ta₂O₅(100), with [001] along [001], in 106.6 Å² and 258 atoms; the film is strained by −2.8% and −3.4% in the plane and +2.0% along its normal", "values": {"valence_offset_eV": 3.48, "conduction_offset_eV": 0.77, "work_of_separation_J_per_m2": 0.71, "shortest_distance_across_A": 1.75, "interface_dipole_eV": 0.26, "alignment": "staggered (type II), with the lower conduction edge in Ta₂O₅ and the higher valence edge in AlAs"}, "standard_errors": {}, "definitions": {"valence_offset_eV": "The film's valence edge less the substrate's.", "conduction_offset_eV": "The film's conduction edge less the substrate's.", "work_of_separation_J_per_m2": "The energy to part the interface into two relaxed slabs, with the film still strained.", "shortest_distance_across_A": "The shortest distance between an atom of the substrate and one of the film.", "interface_dipole_eV": "How far joining raises the film's levels against the substrate's, from where a common vacuum level puts them."}, "search": ["the learned potential PET-MAD, with D3's dispersion, relaxed 32 placings, and has a work of separation of 0.76 J/m² for this one", "Ta₂O₅ ends, before relaxing and in one cell of its face, in O₂, Ta₂ at 0.8 Å, O₂ at 1.2 Å, O₂ at 2.5 Å", "AlAs ends, before relaxing and in one cell of its face, in AlAs, AlAs at 2.0 Å"], "other_endings": [], "bonding": "shortest distance across 1.75 Å (Al–O, the film's atom first); contacts within 1.17 times their covalent radii and 0.7 Å of both atoms' shortest: Al–O 3.8 per nm² at 1.75–1.90 Å, As–Ta 3.8 per nm² at 2.73–2.91 Å", "structure": {"cell_A": [[0.0, 5.511, 0.0], [-19.351, 0.0, 0.0], [0.0, 0.0, 50.4]], "symbols": "O O Ta Ta O O O O O O Ta Ta O O O O Ta Ta O O O O O O Ta Ta O O O O Ta Ta O O O O O O Ta Ta O O O O Ta Ta O O O O O O Ta Ta O O O O Ta Ta O O O O O O Ta Ta O O O O Ta Ta O O O O O O Ta Ta O O O O Ta Ta O O O O O O Ta Ta O O O O Ta Ta O O O O O O Ta Ta O O O O Ta Ta O O O O O O Ta Ta O O O O Ta Ta O O O O O O Ta Ta O O O O Ta Ta O O O O O O Ta Ta O O O O Ta Ta O O O O O O Ta Ta O O Al As Al As Al As Al As Al As Al As Al As Al As Al As Al As Al As Al As Al As Al As Al As Al As Al As Al As Al As Al As Al As Al As Al As Al As Al As Al As Al As Al As Al As Al As Al As Al As Al As Al As Al As Al As Al As Al As Al As Al As Al As Al As Al As Al As Al As", "substrate_atoms": 168, "positions_from_the_learned_potential_A": [[-14.38, 5.14, 7.11], [-9.82, 2.39, 7.11], [-13.44, 3.65, 7.92], [-10.76, 0.89, 7.92], [-12.24, 2.12, 7.93], [-11.96, 4.88, 7.93], [-10.17, 0.99, 9.72], [-14.02, 3.74, 9.72], [-11.81, 2.86, 11.05], [-12.37, 0.11, 11.06], [-10.87, 1.34, 11.45], [-13.32, 4.09, 11.45], [-10.02, 5.05, 12.26], [-14.17, 2.29, 12.26], [-11.75, 1.22, 13.37], [-12.44, 3.98, 13.37], [-10.91, 4.94, 14.19], [-13.28, 2.19, 14.19], [-9.95, 3.41, 14.57], [-14.24, 0.66, 14.57], [-12.55, 2.55, 15.92], [-11.63, 5.3, 15.92], [-14.24, 4.44, 17.26], [-9.95, 1.68, 17.26], [-13.28, 2.91, 17.65], [-10.91, 0.15, 17.65], [-12.44, 1.12, 18.46], [-11.75, 3.88, 18.46], [-14.16, 2.81, 19.61], [-10.02, 0.03, 19.57], [-13.31, 1.01, 20.4], [-10.85, 3.76, 20.41], [-12.35, 5.0, 20.84], [-11.78, 2.22, 20.76], [-10.02, 4.01, 22.14], [-13.93, 1.48, 22.14], [-11.42, 0.3, 23.63], [-12.01, 3.01, 23.71], [-10.52, 4.16, 23.97], [-12.96, 1.28, 23.81], [-9.47, 2.53, 24.93], [-13.96, 5.16, 24.1], [-9.54, 5.14, 7.11], [-4.99, 2.39, 7.11], [-8.6, 3.65, 7.92], [-5.92, 0.89, 7.92], [-7.41, 2.12, 7.93], [-7.12, 4.88, 7.93], [-5.33, 0.99, 9.72], [-9.18, 3.74, 9.72], [-6.98, 2.86, 11.05], [-7.54, 0.11, 11.06], [-6.03, 1.34, 11.45], [-8.48, 4.09, 11.45], [-5.19, 5.05, 12.26], [-9.33, 2.29, 12.26], [-6.91, 1.22, 13.37], [-7.6, 3.98, 13.37], [-6.07, 4.94, 14.19], [-8.44, 2.19, 14.19], [-5.11, 3.41, 14.57], [-9.4, 0.66, 14.57], [-7.72, 2.55, 15.92], [-6.8, 5.3, 15.92], [-9.4, 4.44, 17.26], [-5.11, 1.68, 17.26], [-8.44, 2.91, 17.65], [-6.07, 0.15, 17.65], [-7.6, 1.12, 18.46], [-6.91, 3.88, 18.46], [-9.32, 2.8, 19.57], [-5.19, 0.03, 19.56], [-8.46, 0.98, 20.3], [-6.02, 3.74, 20.41], [-7.51, 4.99, 20.78], [-6.99, 2.23, 20.78], [-5.28, 4.04, 22.15], [-9.26, 1.35, 22.03], [-6.82, 0.43, 23.44], [-7.36, 3.04, 23.62], [-5.98, 4.32, 23.92], [-8.42, 1.41, 23.67], [-4.96, 2.62, 24.86], [-9.05, 5.34, 24.5], [-4.7, 5.14, 7.11], [-0.15, 2.39, 7.11], [-3.76, 3.65, 7.92], [-1.08, 0.89, 7.92], [-2.57, 2.12, 7.93], [-2.28, 4.88, 7.93], [-0.5, 0.99, 9.72], [-4.35, 3.74, 9.72], [-2.14, 2.86, 11.05], [-2.7, 0.11, 11.06], [-1.19, 1.34, 11.45], [-3.64, 4.09, 11.45], [-0.35, 5.05, 12.26], [-4.49, 2.29, 12.26], [-2.07, 1.22, 13.37], [-2.77, 3.98, 13.37], [-1.23, 4.94, 14.19], [-3.61, 2.19, 14.19], [-0.27, 3.41, 14.57], [-4.56, 0.66, 14.57], [-2.88, 2.55, 15.92], [-1.96, 5.3, 15.92], [-4.56, 4.44, 17.26], [-0.27, 1.68, 17.26], [-3.61, 2.91, 17.65], [-1.23, 0.15, 17.65], [-2.77, 1.12, 18.46], [-2.07, 3.88, 18.46], [-4.49, 2.8, 19.56], [-0.37, 0.06, 19.6], [-3.63, 0.98, 20.3], [-1.21, 3.74, 20.39], [-2.72, 4.97, 20.77], [-2.15, 2.22, 20.79], [-0.58, 4.08, 22.18], [-4.51, 1.38, 21.98], [-2.28, 0.4, 23.5], [-2.68, 3.02, 23.65], [-1.34, 4.36, 23.9], [-3.85, 1.49, 23.69], [-0.29, 2.66, 24.92], [-4.54, 5.45, 24.57], [-19.21, 5.14, 7.11], [-14.66, 2.39, 7.11], [-18.28, 3.65, 7.92], [-15.6, 0.89, 7.92], [-17.08, 2.12, 7.93], [-16.8, 4.88, 7.93], [-15.01, 0.99, 9.72], [-18.86, 3.74, 9.72], [-16.65, 2.86, 11.05], [-17.21, 0.11, 11.06], [-15.71, 1.34, 11.45], [-18.16, 4.09, 11.45], [-14.86, 5.05, 12.26], [-19.0, 2.29, 12.26], [-16.58, 1.22, 13.37], [-17.28, 3.98, 13.37], [-15.74, 4.94, 14.19], [-18.12, 2.19, 14.19], [-14.79, 3.41, 14.57], [-19.08, 0.66, 14.57], [-17.39, 2.55, 15.92], [-16.47, 5.3, 15.92], [-19.08, 4.44, 17.26], [-14.79, 1.68, 17.26], [-18.12, 2.91, 17.65], [-15.74, 0.15, 17.65], [-17.28, 1.12, 18.46], [-16.58, 3.88, 18.46], [-19.02, 2.81, 19.58], [-14.86, 0.04, 19.62], [-18.14, 1.0, 20.34], [-15.71, 3.76, 20.4], [-17.27, 4.97, 20.77], [-16.63, 2.2, 20.73], [-15.29, 4.04, 22.22], [-18.77, 1.54, 22.14], [-16.72, 0.43, 23.97], [-16.94, 2.97, 24.25], [-15.7, 4.45, 24.04], [-18.32, 1.59, 23.93], [-13.34, 1.74, 25.58], [-19.23, 0.01, 24.43], [-4.93, 3.29, 42.57], [-6.87, 4.47, 43.29], [-6.86, 0.07, 41.1], [-4.93, 1.51, 40.95], [-4.93, 2.86, 38.93], [-6.86, 4.3, 38.98], [-6.86, 0.09, 36.91], [-4.93, 1.51, 36.91], [-4.93, 2.84, 34.87], [-6.86, 4.27, 34.87], [-6.86, 0.09, 32.83], [-4.93, 1.51, 32.83], [-4.92, 2.82, 30.69], [-6.85, 4.3, 30.71], [-6.85, 0.12, 28.57], [-4.86, 1.5, 28.58], [-4.82, 3.06, 26.62], [-6.9, 4.31, 26.57], [-8.8, 3.29, 42.57], [-10.74, 4.47, 43.29], [-10.73, 0.07, 41.1], [-8.8, 1.51, 40.95], [-8.8, 2.86, 38.93], [-10.73, 4.3, 38.98], [-10.73, 0.09, 36.91], [-8.8, 1.51, 36.91], [-8.8, 2.84, 34.87], [-10.73, 4.27, 34.87], [-10.73, 0.09, 32.83], [-8.8, 1.51, 32.83], [-8.78, 2.83, 30.71], [-10.71, 4.29, 30.77], [-10.78, 0.12, 28.69], [-8.83, 1.53, 28.62], [-9.01, 3.06, 26.64], [-11.03, 4.35, 26.69], [-12.67, 3.29, 42.57], [-14.61, 4.47, 43.29], [-14.6, 0.07, 41.1], [-12.67, 1.51, 40.95], [-12.67, 2.86, 38.93], [-14.6, 4.3, 38.98], [-14.6, 0.09, 36.91], [-12.67, 1.51, 36.91], [-12.67, 2.84, 34.87], [-14.6, 4.27, 34.87], [-14.6, 0.09, 32.83], [-12.67, 1.51, 32.83], [-12.64, 2.88, 30.83], [-14.58, 4.3, 30.81], [-14.6, 0.1, 28.74], [-12.71, 1.53, 28.87], [-12.9, 2.84, 26.86], [-14.77, 4.32, 26.71], [-16.54, 3.29, 42.57], [-18.48, 4.47, 43.29], [-18.47, 0.07, 41.1], [-16.54, 1.51, 40.95], [-16.54, 2.86, 38.93], [-18.47, 4.3, 38.98], [-18.47, 0.09, 36.91], [-16.54, 1.51, 36.91], [-16.54, 2.84, 34.87], [-18.47, 4.27, 34.87], [-18.47, 0.09, 32.83], [-16.54, 1.51, 32.83], [-16.5, 2.9, 30.91], [-18.51, 4.19, 30.94], [-18.52, 0.07, 29.0], [-16.56, 1.42, 29.05], [-16.63, 3.21, 27.54], [-18.31, 4.62, 26.88], [-1.06, 3.29, 42.57], [-3.0, 4.47, 43.29], [-2.99, 0.07, 41.1], [-1.06, 1.51, 40.95], [-1.06, 2.86, 38.93], [-2.99, 4.3, 38.98], [-2.99, 0.09, 36.91], [-1.06, 1.51, 36.91], [-1.06, 2.84, 34.87], [-2.99, 4.27, 34.87], [-2.99, 0.09, 32.83], [-1.06, 1.51, 32.83], [-1.14, 2.83, 30.77], [-3.01, 4.32, 30.73], [-2.89, 0.07, 28.56], [-1.0, 1.56, 28.72], [-0.67, 3.0, 26.73], [-2.68, 4.27, 26.54]], "relaxed_positions_A": [[-14.38, 5.14, 7.11], [-9.82, 2.39, 7.11], [-13.44, 3.65, 7.92], [-10.76, 0.89, 7.92], [-12.24, 2.12, 7.93], [-11.96, 4.88, 7.93], [-10.17, 0.99, 9.72], [-14.02, 3.74, 9.72], [-11.81, 2.86, 11.05], [-12.37, 0.11, 11.06], [-10.87, 1.34, 11.45], [-13.32, 4.09, 11.45], [-10.02, 5.05, 12.26], [-14.17, 2.29, 12.26], [-11.75, 1.22, 13.37], [-12.44, 3.98, 13.37], [-10.91, 4.94, 14.19], [-13.28, 2.19, 14.19], [-9.95, 3.41, 14.57], [-14.24, 0.66, 14.57], [-12.55, 2.55, 15.92], [-11.63, 5.3, 15.92], [-14.24, 4.44, 17.26], [-9.95, 1.68, 17.26], [-13.28, 2.91, 17.65], [-10.91, 0.15, 17.65], [-12.44, 1.12, 18.46], [-11.75, 3.88, 18.46], [-14.16, 2.82, 19.59], [-10.02, 0.04, 19.56], [-13.31, 1.04, 20.4], [-10.84, 3.79, 20.44], [-12.34, 5.02, 20.83], [-11.78, 2.24, 20.76], [-10.01, 4.0, 22.13], [-13.95, 1.48, 22.12], [-11.43, 0.26, 23.67], [-11.97, 2.97, 23.68], [-10.53, 4.15, 24.02], [-12.98, 1.26, 23.82], [-9.45, 2.5, 24.95], [-13.97, 5.14, 24.06], [-9.54, 5.14, 7.11], [-4.99, 2.39, 7.11], [-8.6, 3.65, 7.92], [-5.92, 0.89, 7.92], [-7.41, 2.12, 7.93], [-7.12, 4.88, 7.93], [-5.33, 0.99, 9.72], [-9.18, 3.74, 9.72], [-6.98, 2.86, 11.05], [-7.54, 0.11, 11.06], [-6.03, 1.34, 11.45], [-8.48, 4.09, 11.45], [-5.19, 5.05, 12.26], [-9.33, 2.29, 12.26], [-6.91, 1.22, 13.37], [-7.6, 3.98, 13.37], [-6.07, 4.94, 14.19], [-8.44, 2.19, 14.19], [-5.11, 3.41, 14.57], [-9.4, 0.66, 14.57], [-7.72, 2.55, 15.92], [-6.8, 5.3, 15.92], [-9.4, 4.44, 17.26], [-5.11, 1.68, 17.26], [-8.44, 2.91, 17.65], [-6.07, 0.15, 17.65], [-7.6, 1.12, 18.46], [-6.91, 3.88, 18.46], [-9.32, 2.81, 19.56], [-5.18, 0.04, 19.55], [-8.47, 1.01, 20.31], [-6.01, 3.77, 20.43], [-7.5, 5.02, 20.77], [-7.0, 2.26, 20.78], [-5.28, 4.03, 22.16], [-9.28, 1.35, 22.03], [-6.82, 0.42, 23.4], [-7.33, 3.01, 23.62], [-6.01, 4.33, 23.96], [-8.42, 1.4, 23.67], [-4.95, 2.62, 24.87], [-9.03, 5.3, 24.48], [-4.7, 5.14, 7.11], [-0.15, 2.39, 7.11], [-3.76, 3.65, 7.92], [-1.08, 0.89, 7.92], [-2.57, 2.12, 7.93], [-2.28, 4.88, 7.93], [-0.5, 0.99, 9.72], [-4.35, 3.74, 9.72], [-2.14, 2.86, 11.05], [-2.7, 0.11, 11.06], [-1.19, 1.34, 11.45], [-3.64, 4.09, 11.45], [-0.35, 5.05, 12.26], [-4.49, 2.29, 12.26], [-2.07, 1.22, 13.37], [-2.77, 3.98, 13.37], [-1.23, 4.94, 14.19], [-3.61, 2.19, 14.19], [-0.27, 3.41, 14.57], [-4.56, 0.66, 14.57], [-2.88, 2.55, 15.92], [-1.96, 5.3, 15.92], [-4.56, 4.44, 17.26], [-0.27, 1.68, 17.26], [-3.61, 2.91, 17.65], [-1.23, 0.15, 17.65], [-2.77, 1.12, 18.46], [-2.07, 3.88, 18.46], [-4.49, 2.81, 19.55], [-0.36, 0.06, 19.59], [-3.64, 1.0, 20.32], [-1.19, 3.77, 20.42], [-2.71, 4.99, 20.77], [-2.16, 2.24, 20.78], [-0.57, 4.08, 22.19], [-4.53, 1.37, 21.98], [-2.31, 0.37, 23.49], [-2.67, 3.0, 23.62], [-1.37, 4.35, 23.93], [-3.86, 1.49, 23.7], [-0.3, 2.66, 24.92], [-4.56, 5.45, 24.58], [-19.21, 5.14, 7.11], [-14.66, 2.39, 7.11], [-18.28, 3.65, 7.92], [-15.6, 0.89, 7.92], [-17.08, 2.12, 7.93], [-16.8, 4.88, 7.93], [-15.01, 0.99, 9.72], [-18.86, 3.74, 9.72], [-16.65, 2.86, 11.05], [-17.21, 0.11, 11.06], [-15.71, 1.34, 11.45], [-18.16, 4.09, 11.45], [-14.86, 5.05, 12.26], [-19.0, 2.29, 12.26], [-16.58, 1.22, 13.37], [-17.28, 3.98, 13.37], [-15.74, 4.94, 14.19], [-18.12, 2.19, 14.19], [-14.79, 3.41, 14.57], [-19.08, 0.66, 14.57], [-17.39, 2.55, 15.92], [-16.47, 5.3, 15.92], [-19.08, 4.44, 17.26], [-14.79, 1.68, 17.26], [-18.12, 2.91, 17.65], [-15.74, 0.15, 17.65], [-17.28, 1.12, 18.46], [-16.58, 3.88, 18.46], [-19.02, 2.82, 19.57], [-14.87, 0.04, 19.61], [-18.14, 1.03, 20.36], [-15.7, 3.78, 20.43], [-17.26, 4.99, 20.77], [-16.64, 2.21, 20.72], [-15.29, 4.0, 22.24], [-18.8, 1.53, 22.14], [-16.74, 0.43, 23.92], [-16.95, 2.95, 24.22], [-15.73, 4.45, 24.08], [-18.35, 1.58, 23.93], [-13.39, 1.76, 25.54], [-19.24, -0.0, 24.43], [-4.92, 3.32, 42.59], [-6.85, 4.5, 43.31], [-6.85, 0.09, 41.12], [-4.91, 1.53, 40.98], [-4.91, 2.89, 38.95], [-6.85, 4.32, 39.0], [-6.85, 0.11, 36.94], [-4.91, 1.54, 36.94], [-4.91, 2.87, 34.89], [-6.85, 4.29, 34.89], [-6.85, 0.11, 32.85], [-4.91, 1.54, 32.85], [-4.9, 2.84, 30.72], [-6.83, 4.32, 30.72], [-6.82, 0.14, 28.61], [-4.83, 1.53, 28.59], [-4.81, 3.06, 26.64], [-6.91, 4.33, 26.56], [-8.79, 3.32, 42.59], [-10.72, 4.5, 43.31], [-10.72, 0.09, 41.12], [-8.79, 1.53, 40.98], [-8.78, 2.89, 38.95], [-10.72, 4.32, 39.0], [-10.72, 0.11, 36.94], [-8.78, 1.54, 36.94], [-8.78, 2.87, 34.89], [-10.72, 4.29, 34.89], [-10.72, 0.11, 32.85], [-8.78, 1.54, 32.85], [-8.76, 2.85, 30.74], [-10.69, 4.31, 30.78], [-10.76, 0.13, 28.72], [-8.8, 1.55, 28.62], [-9.01, 3.04, 26.66], [-11.04, 4.35, 26.69], [-12.66, 3.32, 42.59], [-14.59, 4.5, 43.31], [-14.59, 0.09, 41.12], [-12.66, 1.53, 40.98], [-12.65, 2.89, 38.95], [-14.59, 4.32, 39.0], [-14.59, 0.11, 36.94], [-12.65, 1.54, 36.94], [-12.65, 2.87, 34.89], [-14.59, 4.29, 34.89], [-14.59, 0.11, 32.85], [-12.65, 1.54, 32.85], [-12.63, 2.89, 30.85], [-14.56, 4.31, 30.82], [-14.59, 0.12, 28.78], [-12.69, 1.55, 28.85], [-12.92, 2.84, 26.84], [-14.77, 4.35, 26.7], [-16.53, 3.32, 42.59], [-18.46, 4.5, 43.31], [-18.46, 0.09, 41.12], [-16.53, 1.53, 40.98], [-16.52, 2.89, 38.95], [-18.46, 4.32, 39.0], [-18.46, 0.11, 36.94], [-16.52, 1.54, 36.94], [-16.52, 2.87, 34.89], [-18.46, 4.29, 34.89], [-18.46, 0.11, 32.85], [-16.52, 1.54, 32.85], [-16.49, 2.92, 30.93], [-18.5, 4.22, 30.94], [-18.51, 0.08, 29.0], [-16.54, 1.44, 29.05], [-16.62, 3.2, 27.53], [-18.29, 4.62, 26.87], [-1.05, 3.32, 42.59], [-2.98, 4.5, 43.31], [-2.98, 0.09, 41.12], [-1.04, 1.53, 40.98], [-1.04, 2.89, 38.95], [-2.98, 4.32, 39.0], [-2.98, 0.11, 36.94], [-1.04, 1.54, 36.94], [-1.04, 2.87, 34.89], [-2.98, 4.29, 34.89], [-2.98, 0.11, 32.85], [-1.04, 1.54, 32.85], [-1.11, 2.86, 30.81], [-3.0, 4.34, 30.74], [-2.86, 0.09, 28.6], [-0.99, 1.58, 28.73], [-0.68, 3.01, 26.76], [-2.69, 4.3, 26.53]], "largest_force_eV_per_A": 0.026}, "notes_on_the_results": {"warnings": ["The joined cell has rearranged, moving an atom of O in Ta₂O₅ by 2.0 Å, and another search could end elsewhere.", "The crystals have begun to react or mix, and the values include that. These atoms have lost at least half of their shortest bonds to their own crystal, and are bonded to the other: 1 O of Ta₂O₅ (from Ta to Al)."]}, "run_times": ["structure search with the learned potential PET-MAD and D3 (258 atoms): 564 s on 16 vCPUs (AMD EPYC).", "r²SCAN+rVV10 potentials and edges of a bulk crystal in our DFT code, 2 runs (2 to 14 atoms): 4 to 9 s each on 16 vCPUs (AMD EPYC, Intel Xeon).", "HSE06 band edges of a bulk crystal in our DFT code, 2 runs (2 to 14 atoms): 6 to 10 s each on 16 vCPUs (AMD EPYC).", "r²SCAN+rVV10 relaxation of a slab in our DFT code, 3 runs (90 to 258 atoms): 169 to 1,265 s each on 16 vCPUs (AMD EPYC, Intel Xeon).", "r²SCAN+rVV10 single point of a slab in our DFT code, 3 runs (90 to 258 atoms): 52 to 356 s each on 16 vCPUs (AMD EPYC)."]}